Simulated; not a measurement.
{"material": "I-42d AgAlS₂(110) on P4₂/ncm AuI(001)", "family": "junctions of semiconductors and insulators", "design": {"substrate": "AuI", "film": "AgAlS2", "fit": 1}, "method": "One abrupt interface between two stoichiometric slabs in vacuum, at 0 K, with the film strained to the substrate. Indices are on the axes of each space group's standard setting. Each crystal was relaxed beforehand in r²SCAN+rVV10 in VASP. The learned potential PET-MAD ranked its faces and endings, and with D3 chose the arrangement, and but for magnetic metals and some other magnets set the film's thinning and inner displacements and each slab's far face, which DFT holds as they are. r²SCAN+rVV10 in our DFT code (PAW, 480 eV, dipole correction) relaxed up to 6 Å on each side of the interface, and the same atoms of each slab alone, for up to three pairs of endings. The values are those of the pair with the highest work of separation less the cost of its two cuts, which is the potential's less what the bare slabs gain in DFT. Band edges are those of the unstrained bulk crystals in HSE06, plus any spin–orbit shift from r²SCAN in VASP, lined up by the atoms' potentials in each slab's middle, and followed to the interface along any field there.", "check_against_measurements": {"summary": "The valence offsets were compared with published measurements on 103 pairs, whatever face was measured, and the conduction offsets on 40, many of them derived from measured gaps. They were 0.91 and 0.93 eV off (root mean square). Half of the valence offsets were within 0.38 eV, but 19 missed by over 1 eV, and the worst by 3.9 eV. Sorted afterwards, those with a face that is said to be made neutral by a partly filled plane, or with a warning of a field, did no better than predicting no change, and those with a gap of over 6 eV were about 1.2 eV off. The work and the dipole are unchecked. About a fifth of the library was added after this comparison: most of its magnets, ordered alloys and semimetals, every crystal of over 24 atoms, and those with Pr, Nd or a noble gas.", "properties": {"valence offset": {"bar": "missed, with a mean error in a change of 0.92 eV, against a bar of 0.35 and 1.76 for predicting no change", "least_change_taken_as_resolved": "0.95 eV"}, "conduction offset": {"bar": "missed, with a mean error in a change of 0.70 eV, against a bar of 0.35 and 1.42 for predicting no change", "least_change_taken_as_resolved": "0.95 eV"}}}, "known_limit": "Our DFT code often warns that a k-mesh, which is shifted off Γ, lacks the crystal's symmetry. For 107 bulk crystals with that warning, the HSE06 gaps were within 0.1 eV of VASP's. Its effect on the slabs is untested.", "warnings": ["Nothing tests how far the two crystals would react in time, or whether this interface could be grown. Other faces, endings or oxygen contents can give very different values."], "substrate": {"formula": "AuI", "space_group": "P4_2/ncm", "lattice_lengths_A": [4.278, 4.278, 13.999], "face": "(001)", "cells_in_the_ending": 1, "outer_planes_before_relaxing": "I, Au₂ at 2.1 Å", "on_the_relaxed_bare_face": "each element's outermost atom lies at a depth of 0.0 Å for I and 2.2 Å for Au", "hse06_gap_eV": 2.1, "r2scan_rvv10_gap_without_spin_orbit_coupling_eV": 1.67, "spin_orbit_coupling_included": true, "bare_ionisation_energy_eV": 5.13, "bare_electron_affinity_eV": 3.03}, "film": {"formula": "AgAlS2", "space_group": "I-42d", "lattice_lengths_A": [5.707, 5.707, 10.278], "face": "(110)", "cells_in_the_ending": 1, "outer_planes_before_relaxing": "AgAlS, S at 0.4 Å, AgAlS at 2.1 Å, S at 2.4 Å", "on_the_relaxed_bare_face": "each element's outermost atom lies at a depth of 0.0 Å for S, 0.9 Å for Ag and 1.0 Å for Al", "note": "The lattice lengths are the unstrained crystal's, and the bare levels the strained film's.", "hse06_gap_eV": 3.19, "r2scan_rvv10_gap_without_spin_orbit_coupling_eV": 2.51, "spin_orbit_coupling_included": true, "bare_ionisation_energy_eV": 6.9, "bare_electron_affinity_eV": 3.71}, "fit": "4 cells of AgAlS₂(110) on 9 of AuI(001), with [1-1-1] along [100], in 164.7 Å² and 252 atoms; the film is strained by +3.5% and −4.1% in the plane and +0.9% along its normal", "values": {"valence_offset_eV": -1.64, "conduction_offset_eV": -0.55, "work_of_separation_J_per_m2": 0.18, "shortest_distance_across_A": 3.33, "interface_dipole_eV": 0.13, "alignment": "staggered (type II), with the lower conduction edge in AgAlS₂ and the higher valence edge in AuI"}, "standard_errors": {}, "definitions": {"valence_offset_eV": "The film's valence edge less the substrate's.", "conduction_offset_eV": "The film's conduction edge less the substrate's.", "work_of_separation_J_per_m2": "The energy to part the interface into two relaxed slabs, with the film still strained.", "shortest_distance_across_A": "The shortest distance between an atom of the substrate and one of the film.", "interface_dipole_eV": "How far joining raises the film's levels against the substrate's, from where a common vacuum level puts them."}, "search": ["the learned potential PET-MAD, with D3's dispersion, relaxed 32 placings, and has a work of separation of 0.19 J/m² for this one", "AuI ends, before relaxing and in one cell of its face, in I, Au₂ at 2.1 Å", "AgAlS₂ ends, before relaxing and in one cell of its face, in AgAlS, S at 0.4 Å, AgAlS at 2.1 Å, S at 2.4 Å"], "other_endings": [], "bonding": "shortest distance across 3.33 Å (S–I, the film's atom first); contacts within 1.17 times their covalent radii and 0.7 Å of both atoms' shortest: none", "structure": {"cell_A": [[-12.833, 0.0, 0.0], [-4.278, -12.833, 0.0], [0.0, 0.0, 51.84]], "symbols": "I Au Au I I Au Au I I Au Au I I Au Au I I Au Au I I Au Au I I Au Au I I Au Au I I Au Au I I Au Au I I Au Au I I Au Au I I Au Au I I Au Au I I Au Au I I Au Au I I Au Au I I Au Au I I Au Au I I Au Au I I Au Au I I Au Au I I Au Au I I Au Au I I Au Au I I Au Au I I Au Au I S Ag Al S S Ag Al S S Ag Al S S Ag Al S S Ag Al S S Ag Al S S Ag Al S S Ag Al S S Ag Al S S Ag Al S S Ag Al S S Ag Al S S Ag Al S S Ag Al S S Ag Al S S Ag Al S S Ag Al S S Ag Al S S Ag Al S S Ag Al S S Ag Al S S Ag Al S S Ag Al S S Ag Al S S Ag Al S S Ag Al S S Ag Al S S Ag Al S S Ag Al S S Ag Al S S Ag Al S S Ag Al S S Ag Al S S Ag Al S S Ag Al S S Ag Al S", "substrate_atoms": 108, "positions_from_the_learned_potential_A": [[-12.83, -6.41, 6.65], [-11.77, -7.48, 8.82], [-9.62, -5.35, 8.82], [-10.69, -8.56, 10.98], [-12.83, -6.42, 13.69], [-9.62, -7.49, 15.83], [-11.76, -5.35, 15.83], [-10.69, -8.56, 17.98], [-12.88, -6.39, 20.72], [-11.8, -7.5, 22.85], [-9.62, -5.37, 22.94], [-10.74, -8.62, 24.98], [-12.83, -2.13, 6.65], [-11.77, -3.21, 8.82], [-9.62, -1.07, 8.82], [-10.69, -4.28, 10.98], [-12.83, -2.14, 13.69], [-9.62, -3.21, 15.83], [-11.76, -1.07, 15.83], [-10.69, -4.28, 17.98], [-12.72, -2.16, 20.71], [-11.69, -3.25, 22.9], [-9.53, -1.16, 22.74], [-10.67, -4.29, 25.11], [-8.56, -6.41, 6.65], [-7.49, -7.48, 8.82], [-5.34, -5.35, 8.82], [-6.42, -8.56, 10.98], [-8.56, -6.42, 13.69], [-5.35, -7.49, 15.83], [-7.49, -5.35, 15.83], [-6.42, -8.56, 17.98], [-8.59, -6.45, 20.76], [-7.52, -7.49, 22.94], [-5.33, -5.34, 22.91], [-6.45, -8.55, 25.11], [-8.56, -2.13, 6.65], [-7.49, -3.21, 8.82], [-5.34, -1.07, 8.82], [-6.42, -4.28, 10.98], [-8.56, -2.14, 13.69], [-5.35, -3.21, 15.83], [-7.49, -1.07, 15.83], [-6.42, -4.28, 17.98], [-8.42, -2.26, 20.64], [-7.41, -3.28, 22.87], [-5.3, -1.09, 22.89], [-6.39, -4.3, 25.09], [-12.83, -10.69, 6.65], [-11.77, -11.76, 8.82], [-9.62, -9.62, 8.82], [-6.42, 0.0, 10.98], [-12.83, -10.69, 13.69], [-9.62, -11.76, 15.83], [-11.76, -9.62, 15.83], [-6.42, 0.0, 17.98], [-12.85, -10.74, 20.7], [-11.74, -11.83, 22.84], [-9.65, -9.66, 22.82], [-6.4, -0.01, 25.05], [-4.28, -6.41, 6.65], [-3.21, -7.48, 8.82], [-13.9, -5.35, 8.82], [-14.97, -8.56, 10.98], [-4.28, -6.42, 13.69], [-13.9, -7.49, 15.83], [-3.21, -5.35, 15.83], [-14.97, -8.56, 17.98], [-4.28, -6.37, 20.72], [-3.22, -7.45, 22.89], [-13.9, -5.31, 22.91], [-14.97, -8.57, 25.02], [-4.28, -2.13, 6.65], [-3.21, -3.21, 8.82], [-1.07, -1.07, 8.82], [-2.14, -4.28, 10.98], [-4.28, -2.14, 13.69], [-1.07, -3.21, 15.83], [-3.21, -1.07, 15.83], [-2.14, -4.28, 17.98], [-4.2, -2.13, 20.73], [-3.14, -3.18, 22.91], [-1.01, -1.04, 22.81], [-2.1, -4.22, 25.1], [-8.56, -10.69, 6.65], [-7.49, -11.76, 8.82], [-5.34, -9.62, 8.82], [-2.14, 0.0, 10.98], [-8.56, -10.69, 13.69], [-5.35, -11.76, 15.83], [-7.49, -9.62, 15.83], [-2.14, 0.0, 17.98], [-8.59, -10.71, 20.65], [-7.48, -11.73, 22.82], [-5.41, -9.54, 22.87], [-6.35, -12.78, 24.96], [-4.28, -10.69, 6.65], [-16.04, -11.76, 8.82], [-13.9, -9.62, 8.82], [-10.69, 0.0, 10.98], [-4.28, -10.69, 13.69], [-13.9, -11.76, 15.83], [-3.21, -9.62, 15.83], [-10.69, 0.0, 17.98], [-4.4, -10.56, 20.64], [-16.09, -11.68, 22.71], [-13.94, -9.62, 22.82], [-14.96, -12.81, 24.77], [-11.67, -9.58, 45.19], [-8.32, -4.3, 44.24], [-11.17, -7.75, 44.19], [-9.23, -6.72, 44.54], [-12.45, -6.59, 42.78], [-12.07, -3.92, 42.88], [-14.59, -7.31, 42.66], [-8.56, -9.53, 42.41], [-9.03, -6.34, 40.79], [-11.4, -7.35, 40.56], [-8.74, -4.11, 40.6], [-11.92, -9.88, 40.47], [-8.74, -9.85, 38.75], [-14.64, -7.33, 38.59], [-10.88, -10.52, 38.57], [-12.26, -6.34, 38.39], [-11.72, -9.55, 36.72], [-8.75, -4.11, 36.52], [-11.41, -7.31, 36.54], [-9.27, -6.63, 36.36], [-12.48, -6.64, 34.68], [-11.97, -4.12, 34.51], [-14.62, -7.31, 34.5], [-8.52, -9.55, 34.32], [-9.02, -6.36, 32.61], [-11.42, -7.34, 32.46], [-8.74, -4.12, 32.49], [-11.94, -9.86, 32.29], [-8.75, -9.81, 30.63], [-8.46, -7.24, 30.21], [-11.95, -4.15, 30.4], [-12.33, -6.39, 30.25], [-11.63, -9.59, 28.53], [-8.53, -4.52, 28.72], [-10.96, -7.5, 28.89], [-9.25, -6.71, 27.86], [-5.26, -9.58, 45.19], [-1.91, -4.3, 44.24], [-4.75, -7.75, 44.19], [-2.81, -6.72, 44.54], [-6.03, -6.59, 42.78], [-5.65, -3.92, 42.88], [-8.18, -7.31, 42.66], [-14.97, -9.53, 42.41], [-2.61, -6.34, 40.79], [-4.98, -7.35, 40.56], [-2.32, -4.11, 40.6], [-5.51, -9.88, 40.47], [-15.15, -9.85, 38.75], [-8.22, -7.33, 38.59], [-4.46, -10.52, 38.57], [-5.84, -6.34, 38.39], [-5.3, -9.55, 36.72], [-2.34, -4.11, 36.52], [-5.0, -7.31, 36.54], [-2.85, -6.63, 36.36], [-6.06, -6.64, 34.68], [-5.55, -4.12, 34.51], [-8.21, -7.31, 34.5], [-14.93, -9.55, 34.32], [-2.6, -6.35, 32.61], [-4.99, -7.36, 32.47], [-2.33, -4.11, 32.48], [-5.52, -9.87, 32.29], [-15.17, -9.81, 30.63], [-14.88, -7.23, 30.22], [-5.54, -4.14, 30.41], [-5.93, -6.38, 30.28], [-5.23, -9.59, 28.53], [-2.09, -4.48, 28.71], [-4.59, -7.5, 28.91], [-2.88, -6.68, 27.91], [-12.74, -3.16, 45.19], [-13.67, -10.72, 44.24], [-12.24, -1.34, 44.19], [-10.3, -0.3, 44.54], [-0.69, -0.17, 42.78], [-4.58, -10.34, 42.88], [-2.83, -0.89, 42.66], [-9.62, -3.12, 42.41], [-14.37, -12.76, 40.79], [-12.47, -0.93, 40.56], [-14.09, -10.53, 40.6], [-12.99, -3.46, 40.47], [-9.8, -3.43, 38.75], [-2.88, -0.91, 38.59], [-11.95, -4.11, 38.57], [-4.77, -12.75, 38.39], [-12.79, -3.13, 36.72], [-14.1, -10.53, 36.52], [-12.48, -0.9, 36.54], [-10.34, -0.22, 36.36], [-0.71, -0.22, 34.68], [-4.48, -10.54, 34.51], [-2.86, -0.9, 34.5], [-9.59, -3.13, 34.32], [-14.4, -12.74, 32.65], [-12.5, -0.95, 32.46], [-14.09, -10.5, 32.47], [-13.01, -3.46, 32.28], [-9.82, -3.44, 30.64], [-9.52, -0.87, 30.38], [-4.46, -10.55, 30.4], [-4.84, -12.79, 30.26], [-12.69, -3.17, 28.53], [-13.84, -10.94, 28.79], [-12.01, -1.1, 28.96], [-10.22, -0.35, 28.04], [-6.33, -3.16, 45.19], [-7.25, -10.72, 44.24], [-5.82, -1.34, 44.19], [-3.88, -0.3, 44.54], [-7.1, -0.17, 42.78], [-11.0, -10.34, 42.88], [-9.25, -0.89, 42.66], [-3.21, -3.12, 42.41], [-7.96, -12.76, 40.79], [-6.05, -0.93, 40.56], [-7.67, -10.53, 40.6], [-6.58, -3.46, 40.47], [-3.39, -3.43, 38.75], [-9.29, -0.91, 38.59], [-5.53, -4.11, 38.57], [-11.19, -12.75, 38.39], [-6.37, -3.13, 36.72], [-7.68, -10.53, 36.52], [-6.07, -0.9, 36.54], [-3.92, -0.22, 36.36], [-7.13, -0.22, 34.68], [-10.9, -10.54, 34.51], [-9.28, -0.9, 34.5], [-3.17, -3.13, 34.32], [-7.95, -12.76, 32.62], [-6.05, -0.95, 32.48], [-7.67, -10.51, 32.48], [-6.6, -3.45, 32.3], [-3.41, -3.42, 30.63], [-3.11, -0.84, 30.26], [-10.88, -10.54, 30.41], [-11.26, -12.78, 30.3], [-6.33, -3.16, 28.56], [-7.44, -10.95, 28.77], [-5.65, -1.08, 28.94], [-3.92, -0.31, 27.94]], "relaxed_positions_A": [[-12.83, -6.41, 6.65], [-11.77, -7.48, 8.82], [-9.62, -5.35, 8.82], [-10.69, -8.56, 10.98], [-12.83, -6.42, 13.69], [-9.62, -7.49, 15.83], [-11.76, -5.35, 15.83], [-10.69, -8.56, 17.98], [-12.88, -6.38, 20.73], [-11.79, -7.49, 22.84], [-9.62, -5.37, 22.94], [-10.72, -8.61, 24.96], [-12.83, -2.13, 6.65], [-11.77, -3.21, 8.82], [-9.62, -1.07, 8.82], [-10.69, -4.28, 10.98], [-12.83, -2.14, 13.69], [-9.62, -3.21, 15.83], [-11.76, -1.07, 15.83], [-10.69, -4.28, 17.98], [-12.73, -2.17, 20.73], [-11.7, -3.25, 22.9], [-9.53, -1.17, 22.75], [-10.68, -4.29, 25.1], [-8.56, -6.41, 6.65], [-7.49, -7.48, 8.82], [-5.34, -5.35, 8.82], [-6.42, -8.56, 10.98], [-8.56, -6.42, 13.69], [-5.35, -7.49, 15.83], [-7.49, -5.35, 15.83], [-6.42, -8.56, 17.98], [-8.58, -6.45, 20.78], [-7.51, -7.49, 22.94], [-5.33, -5.35, 22.92], [-6.45, -8.56, 25.1], [-8.56, -2.13, 6.65], [-7.49, -3.21, 8.82], [-5.34, -1.07, 8.82], [-6.42, -4.28, 10.98], [-8.56, -2.14, 13.69], [-5.35, -3.21, 15.83], [-7.49, -1.07, 15.83], [-6.42, -4.28, 17.98], [-8.42, -2.26, 20.65], [-7.42, -3.28, 22.87], [-5.32, -1.08, 22.9], [-6.38, -4.28, 25.08], [-12.83, -10.69, 6.65], [-11.77, -11.76, 8.82], [-9.62, -9.62, 8.82], [-6.42, 0.0, 10.98], [-12.83, -10.69, 13.69], [-9.62, -11.76, 15.83], [-11.76, -9.62, 15.83], [-6.42, 0.0, 17.98], [-12.84, -10.74, 20.71], [-11.74, -11.83, 22.84], [-9.65, -9.66, 22.81], [-6.4, 0.01, 25.04], [-4.28, -6.41, 6.65], [-3.21, -7.48, 8.82], [-13.9, -5.35, 8.82], [-14.97, -8.56, 10.98], [-4.28, -6.42, 13.69], [-13.9, -7.49, 15.83], [-3.21, -5.35, 15.83], [-14.97, -8.56, 17.98], [-4.28, -6.37, 20.74], [-3.21, -7.46, 22.89], [-13.9, -5.31, 22.91], [-14.95, -8.58, 25.0], [-4.28, -2.13, 6.65], [-3.21, -3.21, 8.82], [-1.07, -1.07, 8.82], [-2.14, -4.28, 10.98], [-4.28, -2.14, 13.69], [-1.07, -3.21, 15.83], [-3.21, -1.07, 15.83], [-2.14, -4.28, 17.98], [-4.22, -2.13, 20.75], [-3.15, -3.18, 22.91], [-1.02, -1.04, 22.8], [-2.11, -4.23, 25.09], [-8.56, -10.69, 6.65], [-7.49, -11.76, 8.82], [-5.34, -9.62, 8.82], [-2.14, 0.0, 10.98], [-8.56, -10.69, 13.69], [-5.35, -11.76, 15.83], [-7.49, -9.62, 15.83], [-2.14, 0.0, 17.98], [-8.57, -10.72, 20.66], [-7.47, -11.74, 22.82], [-5.4, -9.54, 22.87], [-6.36, -12.8, 24.95], [-4.28, -10.69, 6.65], [-16.04, -11.76, 8.82], [-13.9, -9.62, 8.82], [-10.69, 0.0, 10.98], [-4.28, -10.69, 13.69], [-13.9, -11.76, 15.83], [-3.21, -9.62, 15.83], [-10.69, 0.0, 17.98], [-4.4, -10.55, 20.64], [-16.1, -11.67, 22.7], [-13.93, -9.62, 22.82], [-14.97, -12.81, 24.75], [-11.67, -9.58, 45.2], [-8.32, -4.3, 44.25], [-11.16, -7.76, 44.2], [-9.23, -6.72, 44.55], [-12.45, -6.59, 42.8], [-12.07, -3.93, 42.89], [-14.59, -7.31, 42.67], [-8.55, -9.54, 42.43], [-9.02, -6.35, 40.8], [-11.4, -7.35, 40.57], [-8.74, -4.12, 40.61], [-11.92, -9.88, 40.48], [-8.73, -9.85, 38.76], [-14.64, -7.33, 38.6], [-10.88, -10.53, 38.58], [-12.26, -6.34, 38.4], [-11.72, -9.55, 36.73], [-8.75, -4.12, 36.53], [-11.41, -7.32, 36.55], [-9.27, -6.64, 36.37], [-12.47, -6.64, 34.69], [-11.96, -4.12, 34.52], [-14.62, -7.32, 34.51], [-8.51, -9.55, 34.33], [-9.01, -6.36, 32.62], [-11.41, -7.34, 32.46], [-8.74, -4.12, 32.49], [-11.94, -9.86, 32.3], [-8.75, -9.81, 30.63], [-8.46, -7.22, 30.21], [-11.95, -4.15, 30.4], [-12.33, -6.39, 30.25], [-11.64, -9.6, 28.53], [-8.55, -4.51, 28.71], [-10.98, -7.5, 28.87], [-9.24, -6.72, 27.87], [-5.25, -9.58, 45.2], [-1.9, -4.3, 44.25], [-4.75, -7.76, 44.2], [-2.81, -6.72, 44.55], [-6.03, -6.59, 42.8], [-5.65, -3.93, 42.89], [-8.17, -7.31, 42.67], [-14.97, -9.54, 42.43], [-2.61, -6.35, 40.8], [-4.98, -7.35, 40.57], [-2.32, -4.12, 40.61], [-5.5, -9.88, 40.48], [-15.15, -9.85, 38.76], [-8.22, -7.33, 38.6], [-4.46, -10.53, 38.58], [-5.84, -6.34, 38.4], [-5.3, -9.55, 36.73], [-2.33, -4.12, 36.53], [-4.99, -7.32, 36.55], [-2.85, -6.64, 36.37], [-6.06, -6.64, 34.69], [-5.55, -4.12, 34.52], [-8.2, -7.32, 34.51], [-14.93, -9.55, 34.33], [-2.59, -6.36, 32.62], [-4.98, -7.35, 32.47], [-2.33, -4.11, 32.48], [-5.52, -9.87, 32.29], [-15.17, -9.81, 30.63], [-14.88, -7.22, 30.22], [-5.54, -4.14, 30.42], [-5.94, -6.38, 30.28], [-5.24, -9.61, 28.53], [-2.11, -4.46, 28.7], [-4.62, -7.49, 28.88], [-2.89, -6.68, 27.92], [-12.74, -3.17, 45.2], [-13.67, -10.72, 44.25], [-12.23, -1.34, 44.2], [-10.3, -0.31, 44.55], [-0.68, -0.18, 42.8], [-4.58, -10.34, 42.89], [-2.83, -0.9, 42.67], [-9.62, -3.12, 42.43], [-14.37, -12.76, 40.8], [-12.47, -0.94, 40.57], [-14.08, -10.53, 40.61], [-12.99, -3.47, 40.48], [-9.8, -3.44, 38.76], [-2.87, -0.92, 38.6], [-11.95, -4.11, 38.58], [-4.77, -12.76, 38.4], [-12.79, -3.13, 36.73], [-14.1, -10.54, 36.53], [-12.48, -0.9, 36.55], [-10.34, -0.22, 36.37], [-0.71, -0.23, 34.69], [-4.48, -10.54, 34.52], [-2.86, -0.9, 34.51], [-9.58, -3.13, 34.33], [-14.39, -12.75, 32.66], [-12.5, -0.95, 32.46], [-14.09, -10.51, 32.48], [-13.01, -3.47, 32.28], [-9.82, -3.44, 30.64], [-9.51, -0.84, 30.37], [-4.46, -10.55, 30.41], [-4.84, -12.79, 30.26], [-12.7, -3.18, 28.52], [-13.85, -10.94, 28.78], [-12.03, -1.1, 28.93], [-10.22, -0.37, 28.03], [-6.32, -3.17, 45.2], [-7.25, -10.72, 44.25], [-5.82, -1.34, 44.2], [-3.88, -0.31, 44.55], [-7.1, -0.18, 42.8], [-11.0, -10.34, 42.89], [-9.24, -0.9, 42.67], [-3.2, -3.12, 42.43], [-7.95, -12.76, 40.8], [-6.05, -0.94, 40.57], [-7.67, -10.53, 40.61], [-6.57, -3.47, 40.48], [-3.38, -3.44, 38.76], [-9.29, -0.92, 38.6], [-5.53, -4.11, 38.58], [-11.19, -12.76, 38.4], [-6.37, -3.13, 36.73], [-7.68, -10.54, 36.53], [-6.06, -0.9, 36.55], [-3.92, -0.22, 36.37], [-7.13, -0.23, 34.69], [-10.89, -10.54, 34.52], [-9.27, -0.9, 34.51], [-3.17, -3.13, 34.33], [-7.94, -12.76, 32.63], [-6.04, -0.94, 32.48], [-7.67, -10.52, 32.48], [-6.6, -3.46, 32.3], [-3.41, -3.42, 30.64], [-3.1, -0.82, 30.26], [-10.88, -10.54, 30.42], [-11.26, -12.78, 30.3], [-6.34, -3.17, 28.57], [-7.46, -10.94, 28.74], [-5.67, -1.08, 28.92], [-3.92, -0.32, 27.94]], "largest_force_eV_per_A": 0.018}, "run_times": ["structure search with the learned potential PET-MAD and D3 (252 atoms): 515 s on 16 vCPUs (AMD EPYC).", "r²SCAN+rVV10 potentials and edges of a bulk crystal in our DFT code, 2 runs (8 atoms): 5 s each on 16 vCPUs (AMD EPYC).", "HSE06 band edges of a bulk crystal in our DFT code, 2 runs (8 atoms): 9 to 18 s each on 16 vCPUs (AMD EPYC).", "r²SCAN+rVV10 relaxation of a slab in our DFT code, 3 runs (108 to 252 atoms): 168 to 882 s each on 16 vCPUs (Intel Xeon).", "r²SCAN+rVV10 single point of a slab in our DFT code, 3 runs (108 to 252 atoms): 102 to 740 s each on 16 vCPUs (Intel Xeon)."]}